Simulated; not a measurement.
{"property": "nucleation of a metal on a surface: a small cluster, flat against heaped", "metal": "Al", "atoms": 4, "substrate": "Ru(0001), with a quarter layer of O in hcp hollows (2×2)", "series": ["Al clusters on Ru(0001), with a quarter layer of O in hcp hollows (2×2), by the number of atoms", "Clusters of 4 atoms on Ru(0001), with a quarter layer of O in hcp hollows (2×2), by the metal", "Clusters of 4 Al atoms, by the substrate"], "slab": "The slab was cut from the bulk crystal, with 4 atomic layers. The lowest 2 are held at the bulk's places. Its cell has 68 atoms.", "method": "Plane-wave PAW DFT, with a dipole correction, a 3×3 k-mesh and 0.15 eV of Gaussian smearing, from which the energies are extrapolated to none. r²SCAN+rVV10 (cutoff 570 eV) chose the structures. RPBE (510 eV) and PBEsol (510 eV) relaxed those again wherever they give a value, with no wider search. All are on r²SCAN+rVV10's lattice. In the DFT code each final energy had a search for lower electronic states with collinear spins, which doesn't try every magnetic order. There is no spin–orbit, zero-point or thermal term, and no vibrations were calculated. The free atom is in each method's lowest state, which needn't be the real atom's.", "search": "The learned potentials PET-MAD-S v1.6.0 and PET-OMat-S v1.0.0 (with D3) and a third one relaxed 450 random, grown and altered starts, and any that split or came within 4.3 Å of its periodic image was dropped. r²SCAN+rVV10 at 450 eV on a 2×2 k-mesh shifted off Γ began to relax 21 of their low structures, and went on with 9, of which 5 had the full settings. A potential also chose some of the relaxations' steps, but every structure here ends on DFT's own forces (at most 0.06 eV/Å, or 0.08 in the other relaxed methods).", "definitions": "A cluster is heaped if an atom sits on top of others, or stands over 1.2 Å above one and clearly further from the slab, so an upright one counts. Any other is called flat, and can be tilted, puckered or even three-dimensional. Either may be a saddle. One under which a bond of the slab has parted counts apart, as reacted. Reactions, alloying and defects weren't searched for. But for their difference, the energies are of the lower of flat and heaped, and a positive binding is a gain.", "known_errors": "This method missed our own marks against measurements. In r²SCAN+rVV10, dimers' binding on metals had a median error of 47% (0.09 eV; always guessing the measured median gives 34%), too strong in 6 of 14, with the right sign in 10 of 11 changes over 0.1 eV. Lone atoms' binding, nearly all on metals, had a median error of 26% (0.53 eV; always guessing the measured median gives 15%), too strong in 21 of 26, with the right sign in 48 of 62 changes over 0.1 eV. Whether the flat cluster of six is the lower gave the observed wetting in 50 of 59 pairs, and wrongly said 'wets' in 9 and 'does not wet' in 0, while guessing that metals alone are wetted gets 50. No nitride, silica or passivated face was among these. A search of twice the effort from another seed, on 25 random pairs of this sort, ended over 0.1 eV lower for 8 of 129 structures and as much higher for 1 (by at most 1.2 eV, or 11% of that one's binding against free atoms). It found 6 forms that the first hadn't, and missed 3. With a denser mesh (and a metal one layer thicker) or a wider sheet, the binding per atom of 12 clusters of four against free atoms moved by at most 0.09 eV (2%). Heaped less flat moved by at most 0.11 eV (10% of its mean size), but for one case whose new search missed the lowest heap, by 2.0 eV.", "doubts": ["Some of these results are doubtful; see the notes after them."], "energies_eV": {"heaped less flat, for the whole cluster (positive if flat is lower)": {"r²SCAN+rVV10": 0.96, "RPBE": 0.69, "PBEsol": 1.09}, "binding per atom, against lone adatoms": {"r²SCAN+rVV10": 0.15, "RPBE": 0.13, "PBEsol": 0.16}, "binding of the last atom, against a lone adatom": {"r²SCAN+rVV10": 0.29, "RPBE": 0.24, "PBEsol": 0.27}, "energy per atom over the bulk metal": {"r²SCAN+rVV10": -0.51, "RPBE": -0.32, "PBEsol": -0.46}, "binding per atom, against free atoms": {"r²SCAN+rVV10": 4.25, "RPBE": 3.48, "PBEsol": 4.27}, "binding against two clusters, of 2 and 2 atoms": {"r²SCAN+rVV10": 0.62, "RPBE": 0.55, "PBEsol": 0.51}}, "agreement_on_the_sign": {"heaped less flat, for the whole cluster (positive if flat is lower)": "all 3 methods agree", "binding per atom, against lone adatoms": "all 3 methods agree"}, "reacted_over_the_lowest_intact_in_r²SCAN+rVV10_eV": -3.48, "structures_in_r²SCAN+rVV10": {"surface_cell_ang": [[10.79, 0.0], [-5.39, 9.34]], "flat": {"shape": "planar", "raised_atoms": 0, "distances_between_neighbours_ang": [2.65, 2.65, 2.65], "each_atom's_nearest_in_the_slab_ang": ["O 1.83", "O 1.83", "Ru 2.62, Ru 2.62, Ru 2.63", "O 1.83"], "heights_over_the_clean_slab's_highest_atom_but_H_ang": [0.94, 0.94, 0.97, 0.94], "largest_move_of_a_slab_atom_but_H_ang": 0.31, "atoms'_Hirshfeld_moments_muB": [0.0, 0.0, 0.0, 0.0], "moment_of_the_cell_muB": 0.0, "work_function_eV": 4.54, "binding_within_the_cluster_lifted_off_and_frozen_eV": 5.1, "binding_of_that_frozen_cluster_to_the_slab_eV": 11.91, "distance_to_its_periodic_image_ang": 7.0, "atoms_from_its_middle_ang": ["Al -1.42 -2.23 -0.01", "Al -1.22 2.35 -0.01", "Al 0.00 0.00 0.02", "Al 2.64 -0.11 -0.01"], "nearest_slab_atoms_ang": ["O -2.79 1.68 -0.67", "O -0.05 -3.25 -0.67", "O 2.85 1.58 -0.67", "Ru 2.70 -1.55 -2.13", "Ru -2.69 -1.56 -2.13", "Ru -0.01 3.11 -2.13", "Ru 1.35 0.80 -2.08", "Ru 0.02 -1.56 -2.09", "Ru -1.36 0.77 -2.09", "Ru -2.71 3.18 -2.11", "Ru -1.40 -3.94 -2.11", "Ru 4.11 0.76 -2.11"]}, "heaped": {"shape": "three-dimensional", "raised_atoms": 1, "distances_between_neighbours_ang": [2.53, 2.53, 2.53, 2.89, 2.89, 2.89], "each_atom's_nearest_in_the_slab_ang": ["O 1.80", "O 1.80", "Ru 3.93", "O 1.80"], "heights_over_the_clean_slab's_highest_atom_but_H_ang": [1.01, 1.01, 2.91, 1.01], "largest_move_of_a_slab_atom_but_H_ang": 0.26, "bader_charge_e": 3.77, "atoms'_Hirshfeld_moments_muB": [0.0, 0.0, 0.0, 0.0], "moment_of_the_cell_muB": 0.0, "work_function_eV": 4.33, "binding_within_the_cluster_lifted_off_and_frozen_eV": 6.16, "binding_of_that_frozen_cluster_to_the_slab_eV": 9.89, "distance_to_its_periodic_image_ang": 8.0, "atoms_from_its_middle_ang": ["Al -0.43 1.61 -0.47", "Al 1.61 -0.44 -0.47", "Al 0.00 0.00 1.42", "Al -1.18 -1.18 -0.48"], "nearest_slab_atoms_ang": ["O 0.03 3.19 -1.23", "O 2.75 -1.62 -1.23", "O -2.77 -1.57 -1.23", "Ru -1.33 -2.41 -2.65", "Ru 2.75 0.05 -2.65", "Ru -1.42 2.36 -2.65", "Ru 0.00 0.00 -2.51", "Ru 1.42 2.32 -2.60", "Ru -2.72 0.07 -2.60", "Ru 1.30 -2.39 -2.60"]}, "reacted": {"shape": "planar", "distances_between_neighbours_ang": [2.65, 2.65, 3.08, 3.43], "each_atom's_nearest_in_the_slab_ang": ["O 1.73", "O 1.73", "O 1.73", "O 1.73"], "heights_over_the_clean_slab's_highest_atom_but_H_ang": [0.84, 0.84, 0.84, 0.84], "slab_bonds_parted": {"O–Ru": 6}, "largest_move_of_a_slab_atom_but_H_ang": 2.28, "bader_charge_e": 7.58, "atoms'_Hirshfeld_moments_muB": [0.0, 0.0, 0.0, 0.0], "moment_of_the_cell_muB": 0.0, "work_function_eV": 5.07, "distance_to_its_periodic_image_ang": 7.0, "atoms_from_its_middle_ang": ["Al 0.37 -2.00 0.00", "Al -0.29 2.15 0.00", "Al 1.92 0.67 0.00", "Al -2.00 -0.82 0.00"], "nearest_slab_atoms_ang": ["O 0.86 1.49 1.11", "O -0.86 -1.49 1.11", "Ru -0.74 -1.11 -2.14", "Ru 0.59 1.19 -2.14", "Ru -0.74 3.55 -2.02", "Ru -3.45 -1.14 -2.02", "Ru 3.34 1.21 -2.00", "Ru 0.62 -3.51 -2.00", "Ru 1.87 -1.08 -1.88", "Ru -2.06 1.18 -1.76", "Ru 1.91 3.58 -2.03", "Ru -2.15 -3.45 -2.03"]}}, "lone_adatom": {"binding_against_the_free_atom_eV": {"r²SCAN+rVV10": 4.1, "RPBE": 3.34, "PBEsol": 4.1}, "in_r²SCAN+rVV10": {"each_atom's_nearest_in_the_slab_ang": ["O 1.81"], "heights_over_the_clean_slab's_highest_atom_but_H_ang": [0.88], "largest_move_of_a_slab_atom_but_H_ang": 0.29, "bader_charge_e": 1.29, "atoms'_Hirshfeld_moments_muB": [0.0], "moment_of_the_cell_muB": 0.0, "work_function_eV": 4.84}}, "free_atom's_unpaired_electrons": {"r²SCAN+rVV10": 1.0, "RPBE": 1.0, "PBEsol": 1.0}, "bulk_metal_cohesive_energy_eV": {"r²SCAN+rVV10": 3.74, "RPBE": 3.16, "PBEsol": 3.81}, "clean_slab_in_r²SCAN+rVV10": {"work_function_eV": 5.3}, "other_runs": "Those of the lone adatom, the clean slab and the other references are in this pair's record of two atoms, and each smaller cluster's in its own.", "notes_on_the_results": {"doubts": ["With 4 Al a learned potential gave a lower structure that came too near its periodic image, such as an endless chain, so a larger cell may hold a lower and longer shape.", "With 2, 3 and 4 Al a reacted structure lies lower in r²SCAN+rVV10, so the intact ones that the energies use are only metastable.", "The clean slab is magnetic in r²SCAN+rVV10, which may be an artefact, and the energies there include whatever of that magnetism the metal quenches."]}, "run_times": ["relaxations with a learned potential, and not DFT, 5 runs (72 atoms): 1 to 22 s each on one shared H100.", "search for a cluster's structures on the learned potential PET-MAD-S v1.6.0 (72 atoms): 488 s on 8 vCPUs (AMD EPYC).", "search for a cluster's structures on the learned potential PET-OMat-S v1.0.0 (72 atoms): 237 s on 8 vCPUs (Intel Xeon).", "r²SCAN+rVV10 points of a first look at a cluster, in the DFT code, 10 runs (72 atoms): 69 to 311 s each on 8 vCPUs (AMD EPYC, AMD EPYC 9755, Intel Xeon).", "r²SCAN+rVV10 points of a first look at a cluster (first steps chosen on PET-OMat-S v1.0.0, corrected to them), in the DFT code, 7 runs (72 atoms): 93 to 358 s each on 8 vCPUs (AMD EPYC, AMD EPYC 9755, Intel Xeon).", "r²SCAN+rVV10 points of a first look at a cluster (first steps chosen on PET-MAD-S v1.6.0, corrected to them), in the DFT code, 4 runs (72 atoms): 96 to 264 s each on 8 vCPUs (AMD EPYC, AMD EPYC 9755, Intel Xeon).", "r²SCAN+rVV10 points that relax a cluster (first steps chosen on PET-MAD-S v1.6.0, corrected to them), in the DFT code (72 atoms): 51 s on 8 vCPUs (AMD EPYC).", "r²SCAN+rVV10 points that relax a cluster (first steps chosen on PET-OMat-S v1.0.0, corrected to them), in the DFT code (72 atoms): 168 s on 8 vCPUs (Intel Xeon).", "r²SCAN+rVV10 points that relax a cluster, with the search for lower states (first steps chosen on PET-MAD-S v1.6.0, corrected to them), in the DFT code, 3 runs (72 atoms): 3,626 to 3,985 s each on 16 vCPUs (AMD EPYC 9755, Intel Xeon).", "r²SCAN+rVV10 points that relax a cluster, with the search for lower states, in the DFT code, 2 runs (72 atoms): 2,968 to 4,545 s each on 16 vCPUs (Intel Xeon).", "RPBE points that relax a cluster, with the search for lower states (first steps chosen on PET-MAD-S v1.6.0, corrected to them), in the DFT code (72 atoms): 299 s on 16 vCPUs (AMD EPYC).", "PBEsol points that relax a cluster, with the search for lower states (first steps chosen on PET-MAD-S v1.6.0, corrected to them), in the DFT code (72 atoms): 326 s on 16 vCPUs (AMD EPYC).", "r²SCAN+rVV10 single points of a cluster lifted off its slab, with the search for lower states, in the DFT code, 2 runs (4 atoms): 380 to 436 s each on 8 vCPUs (AMD EPYC 9755).", "RPBE points that relax a cluster, with the search for lower states, in the DFT code (72 atoms): 457 s on 16 vCPUs (AMD EPYC).", "PBEsol points that relax a cluster, with the search for lower states, in the DFT code (72 atoms): 445 s on 16 vCPUs (Intel Xeon)."]}